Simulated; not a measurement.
{"material": "I4₁/amd NbBO₄(110) on P6₃mc BeO(10-10)", "family": "junctions of semiconductors and insulators", "design": {"substrate": "BeO", "film": "NbBO4", "fit": 1}, "method": "One abrupt interface between two stoichiometric slabs in vacuum, at 0 K, with the film strained to the substrate. Indices are on the axes of each space group's standard setting. Each crystal was relaxed beforehand in r²SCAN+rVV10 in VASP. The learned potential PET-MAD ranked its faces and endings, and with D3 chose the arrangement, and but for magnetic metals and some other magnets set the film's thinning and inner displacements and each slab's far face, which DFT holds as they are. r²SCAN+rVV10 in our DFT code (PAW, 480 eV, dipole correction) relaxed up to 6 Å on each side of the interface, and the same atoms of each slab alone, for up to three pairs of endings. The values are those of the pair with the highest work of separation less the cost of its two cuts, which is the potential's less what the bare slabs gain in DFT. Band edges are those of the unstrained bulk crystals in HSE06, plus any spin–orbit shift from r²SCAN in VASP, lined up by the atoms' potentials in each slab's middle, and followed to the interface along any field there.", "check_against_measurements": {"summary": "The valence offsets were compared with published measurements on 103 pairs, whatever face was measured, and the conduction offsets on 40, many of them derived from measured gaps. They were 0.91 and 0.93 eV off (root mean square). Half of the valence offsets were within 0.38 eV, but 19 missed by over 1 eV, and the worst by 3.9 eV. Sorted afterwards, those with a face that is said to be made neutral by a partly filled plane, or with a warning of a field, did no better than predicting no change, and those with a gap of over 6 eV were about 1.2 eV off. The work and the dipole are unchecked. About a fifth of the library was added after this comparison: most of its magnets, ordered alloys and semimetals, every crystal of over 24 atoms, and those with Pr, Nd or a noble gas.", "properties": {"valence offset": {"bar": "missed, with a mean error in a change of 0.92 eV, against a bar of 0.35 and 1.76 for predicting no change", "least_change_taken_as_resolved": "0.95 eV"}, "conduction offset": {"bar": "missed, with a mean error in a change of 0.70 eV, against a bar of 0.35 and 1.42 for predicting no change", "least_change_taken_as_resolved": "0.95 eV"}}}, "warnings": ["Nothing tests how far the two crystals would react in time, or whether this interface could be grown. Other faces, endings or oxygen contents can give very different values."], "substrate": {"formula": "BeO", "space_group": "P6_3mc", "lattice_lengths_A": [2.689, 2.689, 4.366], "face": "(10-10)", "cells_in_the_ending": 1, "outer_planes_before_relaxing": "BeO, BeO at 0.8 Å, BeO at 2.3 Å", "on_the_relaxed_bare_face": "each element's outermost atom lies at a depth of 0.0 Å for O and 0.2 Å for Be", "hse06_gap_eV": 9.59, "r2scan_rvv10_gap_without_spin_orbit_coupling_eV": 8.51, "spin_orbit_coupling_included": false, "bare_ionisation_energy_eV": 8.48, "bare_electron_affinity_eV": -1.12}, "film": {"formula": "NbBO4", "space_group": "I4_1/amd", "lattice_lengths_A": [6.216, 6.216, 5.482], "face": "(110)", "cells_in_the_ending": 1, "outer_planes_before_relaxing": "O₂, NbB at 0.8 Å, O₂ at 1.6 Å, O₂ at 2.2 Å", "on_the_relaxed_bare_face": "each element's outermost atom lies at a depth of 0.0 Å for O, 0.7 Å for B and 1.3 Å for Nb", "note": "The lattice lengths are the unstrained crystal's, and the bare levels the strained film's.", "hse06_gap_eV": 4.3, "r2scan_rvv10_gap_without_spin_orbit_coupling_eV": 3.18, "spin_orbit_coupling_included": true, "bare_ionisation_energy_eV": 8.99, "bare_electron_affinity_eV": 4.69}, "fit": "1 cell of NbBO₄(110) on 2 of BeO(10-10), with [1-11] along [1-21-3], in 23.5 Å² and 104 atoms; the film is strained by −0.7% and −1.9% in the plane and +1.5% along its normal", "values": {"valence_offset_eV": -2.05, "conduction_offset_eV": -7.34, "work_of_separation_J_per_m2": 0.6, "shortest_distance_across_A": 1.86, "interface_dipole_eV": -1.54, "alignment": "staggered (type II), with the lower conduction edge in NbBO₄ and the higher valence edge in BeO"}, "standard_errors": {}, "definitions": {"valence_offset_eV": "The film's valence edge less the substrate's.", "conduction_offset_eV": "The film's conduction edge less the substrate's.", "work_of_separation_J_per_m2": "The energy to part the interface into two relaxed slabs, with the film still strained.", "shortest_distance_across_A": "The shortest distance between an atom of the substrate and one of the film.", "interface_dipole_eV": "How far joining raises the film's levels against the substrate's, from where a common vacuum level puts them."}, "search": ["the learned potential PET-MAD, with D3's dispersion, relaxed 32 placings, and has a work of separation of 0.53 J/m² for this one", "BeO ends, before relaxing and in one cell of its face, in BeO, BeO at 0.8 Å, BeO at 2.3 Å", "NbBO₄ ends, before relaxing and in one cell of its face, in O₂, NbB at 0.8 Å, O₂ at 1.6 Å, O₂ at 2.2 Å"], "other_endings": [], "bonding": "shortest distance across 1.86 Å (O–Be, the film's atom first); contacts within 1.17 times their covalent radii and 0.7 Å of both atoms' shortest: O–Be 4.3 per nm² at 1.86 Å", "structure": {"cell_A": [[2.689, 4.366, 0.0], [-2.689, 4.366, 0.0], [0.0, 0.0, 48.0]], "symbols": "Be O Be O Be O Be O Be O Be O Be O Be O Be O Be O Be O Be O Be O Be O Be O Be O Be O Be O Be O Be O Be O Be O Be O Be O Be O Be O Be O Be O O O Nb B O O O O Nb B O O O O Nb B O O O O Nb B O O O O Nb B O O O O Nb B O O O O Nb B O O O O Nb B O O", "substrate_atoms": 56, "positions_from_the_learned_potential_A": [[-0.0, 8.59, 7.26], [-0.0, 7.11, 7.03], [1.34, 2.2, 7.67], [-1.35, 4.9, 7.73], [1.34, 4.35, 9.36], [1.34, 2.72, 9.33], [-0.0, 6.56, 10.08], [-0.0, 4.9, 10.08], [-0.0, 8.73, 11.64], [-0.0, 7.08, 11.64], [-1.34, 6.55, 12.41], [-1.34, 4.9, 12.41], [1.34, 4.37, 13.97], [1.34, 2.72, 13.97], [-0.0, 6.55, 14.74], [-0.0, 4.9, 14.74], [-0.0, 8.73, 16.3], [-0.0, 7.08, 16.3], [-1.34, 6.55, 17.07], [-1.34, 4.9, 17.07], [1.34, 4.37, 18.65], [1.34, 2.72, 18.63], [-0.02, 2.17, 19.37], [0.01, 0.54, 19.37], [0.01, 0.01, 21.01], [0.01, 7.09, 20.99], [-1.36, 6.44, 21.42], [-1.34, 4.95, 21.71], [-0.0, 4.23, 7.26], [-0.0, 2.74, 7.03], [-1.35, 2.2, 7.67], [1.34, 4.9, 7.73], [-1.34, 4.35, 9.36], [-1.35, 2.72, 9.33], [-0.0, 2.19, 10.08], [-0.0, 0.54, 10.08], [-0.0, 4.37, 11.64], [-0.0, 2.72, 11.64], [1.34, 6.55, 12.41], [1.34, 4.9, 12.41], [-1.34, 4.37, 13.97], [-1.34, 2.72, 13.97], [-0.0, 2.18, 14.74], [-0.0, 0.53, 14.74], [-0.0, 4.37, 16.3], [-0.0, 2.72, 16.3], [1.34, 6.55, 17.07], [1.34, 4.9, 17.07], [-1.34, 4.37, 18.63], [-1.35, 2.72, 18.61], [0.01, 6.54, 19.38], [-0.01, 4.9, 19.38], [0.0, 4.38, 21.02], [-0.02, 2.72, 20.96], [1.35, 6.43, 21.68], [1.35, 4.91, 21.58], [2.64, 4.36, 40.96], [-0.45, 5.49, 40.97], [1.09, 4.93, 39.98], [-1.6, 4.93, 40.21], [0.23, 1.47, 39.35], [-0.74, 4.04, 39.33], [0.67, 6.3, 38.59], [1.51, 3.57, 38.59], [-0.26, 2.75, 37.84], [-0.26, 7.11, 37.8], [-2.01, 3.52, 37.03], [-1.19, 6.33, 37.03], [0.16, 4.14, 36.39], [-0.67, 1.35, 36.39], [-1.6, 4.93, 35.6], [1.09, 4.93, 35.59], [0.14, 5.69, 34.8], [2.03, 4.16, 34.8], [0.69, 1.98, 34.17], [-1.2, 3.51, 34.17], [-0.26, 7.11, 33.37], [-0.26, 2.75, 33.38], [0.67, 3.55, 32.58], [-1.18, 1.94, 32.58], [-2.53, 4.13, 31.92], [-0.68, 5.73, 31.92], [1.09, 4.93, 31.14], [-1.6, 4.93, 31.13], [0.14, 1.33, 30.33], [-0.65, 4.16, 30.33], [0.69, 6.35, 29.71], [1.48, 3.51, 29.71], [-0.26, 2.75, 28.9], [-0.26, 7.11, 28.91], [-2.01, 3.54, 28.12], [-1.19, 6.34, 28.09], [0.15, 4.18, 27.5], [-0.67, 1.36, 27.44], [-1.6, 4.92, 26.68], [1.08, 4.93, 26.7], [0.16, 5.7, 25.85], [2.01, 4.07, 25.94], [0.6, 1.79, 25.11], [-1.13, 3.56, 25.26], [-0.28, 7.12, 24.54], [-0.26, 2.78, 24.33], [0.88, 3.39, 23.64], [-1.38, 2.34, 23.44]], "relaxed_positions_A": [[-0.0, 8.59, 7.26], [-0.0, 7.11, 7.03], [1.34, 2.2, 7.67], [-1.35, 4.9, 7.73], [1.34, 4.35, 9.36], [1.34, 2.72, 9.33], [-0.0, 6.56, 10.08], [0.0, 4.9, 10.08], [0.0, 8.73, 11.64], [0.0, 7.08, 11.64], [-1.34, 6.55, 12.41], [-1.34, 4.9, 12.41], [1.34, 4.37, 13.97], [1.34, 2.72, 13.97], [0.0, 6.55, 14.74], [0.0, 4.9, 14.74], [0.0, 8.73, 16.3], [0.0, 7.08, 16.3], [-1.34, 6.55, 17.07], [-1.34, 4.9, 17.07], [1.35, 4.38, 18.64], [1.34, 2.72, 18.64], [-0.02, 2.17, 19.37], [0.02, 0.54, 19.38], [0.01, 0.02, 21.01], [0.01, 7.09, 21.01], [-1.36, 6.44, 21.43], [-1.34, 4.96, 21.74], [-0.0, 4.23, 7.26], [-0.0, 2.74, 7.03], [-1.35, 2.2, 7.67], [1.34, 4.9, 7.73], [-1.34, 4.35, 9.36], [-1.35, 2.72, 9.33], [-0.0, 2.19, 10.08], [0.0, 0.54, 10.08], [0.0, 4.37, 11.64], [0.0, 2.72, 11.64], [1.34, 6.55, 12.41], [1.34, 4.9, 12.41], [-1.34, 4.37, 13.97], [-1.34, 2.72, 13.97], [0.0, 2.18, 14.74], [0.0, 0.53, 14.74], [0.0, 4.37, 16.3], [0.0, 2.72, 16.3], [1.34, 6.55, 17.07], [1.34, 4.9, 17.07], [-1.34, 4.38, 18.63], [-1.35, 2.72, 18.62], [0.01, 6.54, 19.38], [-0.01, 4.91, 19.38], [0.01, 4.38, 21.03], [-0.02, 2.72, 20.97], [1.35, 6.42, 21.64], [1.36, 4.91, 21.59], [2.63, 4.36, 40.97], [-0.46, 5.49, 40.98], [1.09, 4.93, 39.99], [-1.6, 4.93, 40.22], [0.22, 1.47, 39.36], [-0.74, 4.04, 39.34], [0.66, 6.3, 38.6], [1.5, 3.57, 38.6], [-0.26, 2.75, 37.85], [-0.26, 7.11, 37.81], [-2.01, 3.52, 37.04], [-1.2, 6.33, 37.04], [0.15, 4.14, 36.4], [-0.67, 1.35, 36.4], [-1.61, 4.93, 35.61], [1.08, 4.93, 35.6], [0.13, 5.69, 34.81], [2.03, 4.16, 34.81], [0.69, 1.98, 34.18], [-1.21, 3.51, 34.18], [-0.26, 7.11, 33.38], [-0.26, 2.75, 33.39], [0.66, 3.55, 32.59], [-1.19, 1.94, 32.59], [-2.53, 4.13, 31.93], [-0.68, 5.73, 31.93], [1.08, 4.93, 31.15], [-1.61, 4.93, 31.14], [0.13, 1.33, 30.34], [-0.66, 4.16, 30.34], [0.69, 6.35, 29.72], [1.48, 3.51, 29.72], [-0.26, 2.75, 28.91], [-0.26, 7.11, 28.92], [-2.01, 3.54, 28.14], [-1.2, 6.34, 28.11], [0.14, 4.18, 27.51], [-0.67, 1.36, 27.46], [-1.61, 4.92, 26.68], [1.08, 4.93, 26.71], [0.15, 5.69, 25.87], [2.01, 4.08, 25.96], [0.6, 1.79, 25.13], [-1.14, 3.55, 25.27], [-0.28, 7.12, 24.55], [-0.27, 2.77, 24.34], [0.87, 3.39, 23.66], [-1.38, 2.3, 23.48]], "largest_force_eV_per_A": 0.052}, "run_times": ["structure search with the learned potential PET-MAD and D3 (104 atoms): 245 s on 16 vCPUs (AMD EPYC).", "r²SCAN+rVV10 potentials and edges of a bulk crystal in our DFT code, 2 runs (4 to 12 atoms): 3 to 6 s each on 16 vCPUs (AMD EPYC).", "HSE06 band edges of a bulk crystal in our DFT code, 2 runs (4 to 12 atoms): 4 to 11 s each on 16 vCPUs (AMD EPYC).", "r²SCAN+rVV10 relaxation of a slab in our DFT code, 3 runs (48 to 104 atoms): 45 to 125 s each on 16 vCPUs (AMD EPYC, Intel Xeon).", "r²SCAN+rVV10 single point of a slab in our DFT code, 3 runs (48 to 104 atoms): 29 to 144 s each on 16 vCPUs (Intel Xeon)."]}